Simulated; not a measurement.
{"series": "Thermal ALD on Ni(111) from Ni(dmap)2", "what_changes": "the co-reactant", "about": "These values are gathered from the members' own records, and the series may have further members that aren't given here. A pair of members is compared in the methods that have both. The methods disagree on it if two put it in opposite orders, each by more than any stated margin, and it's otherwise too close to tell if one is within that margin. Signs are counted likewise. A percentage is null where the mean size is within the margin. Agreement between methods doesn't show that they're right.", "quantities": [{"quantity": "the lowest temperature at which the film grows, limited or not, in K", "methods_and_checks": ["Our own mean-field simulations of thermal ALD on one face of the film, every 25 °C from 50 to 650 °C, with rate constants from plane-wave DFT: rev-vdW-DF2's structures and vibrations, and each functional's single points. Doses are 10 Pa of the precursor for 2 s and 100 Pa of each co-reactant for 10 s. optB88-vdW is close kin to rev-vdW-DF2, and RPBE has no dispersion, which can give a molecule a false barrier to landing. The model has only the film's own surface and buries free carbon only where a quantity says so, so it can miss the decomposition that ends a real window. It assumes that by-products never return, so that an uphill cycle can run, that a dose of Si or B limits itself, and that just one layer of a compound film can react in a cycle, and mixes freely. It also assumes that H and a co-reactant's own species don't crowd the precursor's, though in DFT's layers they do. Many windows rest on that, so a note gives rev-vdW-DF2's value with shared crowding where it differs. Each cycle has its own list of steps, whose choice can change a carbon-bearing precursor's growth hundreds of times, and decide whether there is any. A full layer can jam, since a step's products need their whole size in it, which can give a false lack of growth. Growth can be very sensitive to those sizes: making one residue 7% smaller cut one cycle's a hundredfold, and giving fragments that differ only in H their own sizes, in place of one, moved some onsets by over 200 K, in several functionals alike. Growth counts as the film's where it's near its composition, the precursor doesn't go on depositing with its residues, and no one foreign solid stays favoured, with over one atom a nm² of its foreign elements on the face, through all the doses (in unlimited growth, the precursor's) of the last cycle, or of most of the last ones where they swing. One usually is after some dose, so a real film may be impure. Growth doesn't count as self-limited where a longer dose of the precursor, or of a co-reactant with Al or Zn, was found to raise the deposit steeply, to several layers. All four functionals put every checked deposition from a halide, a carbonyl or RuO4 too far uphill, by about half of its enthalpy's mean size, so a lack of growth, or etching, may be false even where they agree. This model missed our pass mark against published processes (70% of each outcome right, and temperatures within 50 K, better than guessing their median and 75% in order). So did an earlier version, whose cases guided its changes. It ran at its own doses, on flat faces, and is fitted to no case, but wasn't built blind to any. Growth counted, self-limited or not, at any temperature that the paper tried, unless one foreign solid stayed favoured. The figures are rev-vdW-DF2's. Its new cases are too few for a pass. Of 6 processes that grew the metal, it grew it in 3, but all of those are just old cases with one more dose. In 6 that grew an oxide or a nitride, it grew no metal, but nothing else either. For 7 precursors, its temperatures of decomposition were a mean 219 K from the published ones (42% of the absolute temperature; +162 K with its sign), or 120 K (23%; +40 K) if their carbon can become graphite, against 85 K for guessing their median. Many of the published ones are only upper bounds, and one is disputed. On the old cases, which are no test of the changes, it grew the metal in 19 of the 24 that did (RPBE in 4, and rev-vdW-DF2 in 2 if every adsorbate crowds every other), and wrongly in 3 of the 11 that didn't. It was off by 78 K (16%; +58 K) in 18 lowest reported temperatures of growth, against 47 K for guessing, and by 267 K (50%; +255 K) in 8 of decomposition, or 126 K (24%; +37 K) with graphite, against 86 K. Temperatures outside 50 to 650 °C count as those ends, and without graphite 9 of the 15 precursors didn't decompose below 650 °C. Most of the processes that grew the metal burn the ligands of Ru, Rh or Ir, and none confirms the model's growth from a chloride, or of a silicide or an aluminide. The model also missed our pass mark on published processes for Co, Cu, Ni, Pt, W and four nitrides, with no silicide or aluminide among them. They were listed beforehand, but the model was then changed after runs on closely related cycles, and a few weren't calculated. In rev-vdW-DF2 it grew the metal in 13 of 15 that did (7 if every adsorbate crowds every other, and 4 in RPBE), though two of those were only a Cu precursor's own decomposition. The count stayed at 13 until more of nitrogen's steps were added, which made it 14, but that came after these results had been seen, so the gain is no test. It grew the metal in just 2 of 12 more that had been set aside as poorer tests. It grew a conducting nitride in 2 of 10 that did, and only from 450 °C. Of 28 that gave an oxide, another nitride or nothing, it wrongly grew the conductor in 11 (4 with that crowding), and nothing in 14. With O₂ or O₃ as the only co-reactant, all 12 processes of Co, Cu, Ni and W really gave oxides, but it gave the metal in 7. It was off by a mean 122 K (23% of the absolute temperature; +89 K with its sign) in 11 lowest reported temperatures of growth, most of all on the nitrides, against 79 K for guessing their median. In 11 temperatures of decomposition, many only bounds and none on Cu or Ni, it was off by 264 K (51%; +264 K), or 135 K (26%; +84 K) with graphite, against 66 K. Those figures count as 650 °C the 2 that didn't grow below that, and the 7 that didn't decompose (1 with graphite)."], "members": [{"member": "(CH3)2NNH2", "note": "None up to 923 K in rev-vdW-DF2, r²SCAN+rVV10, optB88-vdW and RPBE. The cycles already deposit from 598 K in rev-vdW-DF2 (solid C), 798 K in r²SCAN+rVV10 (solid C) and 598 K in optB88-vdW (solid C), and only the favouring of that solid keeps this from counting. How much of it would form wasn't calculated. With no Hubbard U, rev-vdW-DF2 forms NiO from its elements with a static energy of -1.50 eV, 40% less in size than r²SCAN+rVV10's -2.51, so it may miss an oxide. The precursor's carbon has no sink in the model's main runs, so any that stays shuts the face, and limits the growth by assumption. A lack of deposition by the precursor alone, or a window's upper end, is therefore no sign that it's stable. Only bare C atoms and chains become graphite, so any other fragments can jam the face, and delay that by over 100 K. Growth counts as self-limited at 325 to 350 °C in optB88-vdW, though it's unlimited at a lower temperature. Only thresholds tell the two apart, so it may still rise in step with the dose."}, {"member": "(CH3)3CNH2", "note": "None up to 923 K in rev-vdW-DF2, r²SCAN+rVV10, optB88-vdW and RPBE. With no Hubbard U, rev-vdW-DF2 forms NiO from its elements with a static energy of -1.50 eV, 40% less in size than r²SCAN+rVV10's -2.51, so it may miss an oxide. The precursor's carbon has no sink in the model's main runs, so any that stays shuts the face, and limits the growth by assumption. A lack of deposition by the precursor alone, or a window's upper end, is therefore no sign that it's stable. Only bare C atoms and chains become graphite, so any other fragments can jam the face, and delay that by over 100 K."}, {"member": "Al(CH3)3", "note": "None up to 923 K in rev-vdW-DF2, r²SCAN+rVV10, optB88-vdW and RPBE. With no Hubbard U, rev-vdW-DF2 forms NiO from its elements with a static energy of -1.50 eV, 40% less in size than r²SCAN+rVV10's -2.51, so it may miss an oxide. The precursor's carbon has no sink in the model's main runs, so any that stays shuts the face, and limits the growth by assumption. A lack of deposition by the precursor alone, or a window's upper end, is therefore no sign that it's stable. Only bare C atoms and chains become graphite, so any other fragments can jam the face, and delay that by over 100 K."}, {"member": "AlH3(N(CH3)3)", "note": "None up to 923 K in rev-vdW-DF2, r²SCAN+rVV10, optB88-vdW and RPBE. With no Hubbard U, rev-vdW-DF2 forms NiO from its elements with a static energy of -1.50 eV, 40% less in size than r²SCAN+rVV10's -2.51, so it may miss an oxide. The precursor's carbon has no sink in the model's main runs, so any that stays shuts the face, and limits the growth by assumption. A lack of deposition by the precursor alone, or a window's upper end, is therefore no sign that it's stable. Only bare C atoms and chains become graphite, so any other fragments can jam the face, and delay that by over 100 K."}, {"member": "B2H6", "note": "None up to 923 K in rev-vdW-DF2, r²SCAN+rVV10, optB88-vdW and RPBE. The cycles already deposit from 623 K in optB88-vdW (solid B), and only the favouring of that solid keeps this from counting. How much of it would form wasn't calculated. With no Hubbard U, rev-vdW-DF2 forms NiO from its elements with a static energy of -1.50 eV, 40% less in size than r²SCAN+rVV10's -2.51, so it may miss an oxide. The precursor's carbon has no sink in the model's main runs, so any that stays shuts the face, and limits the growth by assumption. A lack of deposition by the precursor alone, or a window's upper end, is therefore no sign that it's stable. Only bare C atoms and chains become graphite, so any other fragments can jam the face, and delay that by over 100 K. Near or below the simulated amounts of B*, DFT's layers rebuild the face or react, so their saturation is unsure, and a real face may go on reacting."}, {"member": "CH3CH(CH3)OH", "note": "None up to 923 K in rev-vdW-DF2, r²SCAN+rVV10, optB88-vdW and RPBE. The cycles already deposit from 373 K in optB88-vdW (solid C), and only the favouring of that solid keeps this from counting. How much of it would form wasn't calculated. With no Hubbard U, rev-vdW-DF2 forms NiO from its elements with a static energy of -1.50 eV, 40% less in size than r²SCAN+rVV10's -2.51, so it may miss an oxide. The precursor's carbon has no sink in the model's main runs, so any that stays shuts the face, and limits the growth by assumption. A lack of deposition by the precursor alone, or a window's upper end, is therefore no sign that it's stable. Only bare C atoms and chains become graphite, so any other fragments can jam the face, and delay that by over 100 K. "}, {"member": "CH3CH2I and then H2", "note": "None up to 923 K in RPBE. With shared crowding, 498 K. The cycles already deposit from 373 K in rev-vdW-DF2 (solid C), 423 K in r²SCAN+rVV10 (solid C) and 398 K in optB88-vdW (solid C), and only the favouring of that solid keeps this from counting. How much of it would form wasn't calculated. At 275 °C rev-vdW-DF2 favours solid C after Ni(dmap)2, by 1.07 eV an atom; and C after CH3CH2I, by 1.00 eV an atom. The model keeps such atoms on top, for another dose to remove, so a real film may be less pure, or that solid. With no Hubbard U, rev-vdW-DF2 forms NiO from its elements with a static energy of -1.50 eV, 40% less in size than r²SCAN+rVV10's -2.51, so it may miss an oxide. The precursor's carbon has no sink in the model's main runs, so any that stays shuts the face, and limits the growth by assumption. A lack of deposition by the precursor alone, or a window's upper end, is therefore no sign that it's stable. Only bare C atoms and chains become graphite, so any other fragments can jam the face, and delay that by over 100 K. At 100 °C in optB88-vdW, where no growth is given, Ni starts to deposit within 200 more cycles, though perhaps not as the pure film. A functional was run so long at one temperature at most, so growth may start late at others too.", "rev-vdW-DF2": 473.0, "r²SCAN+rVV10": 473.0, "optB88-vdW": 498.0}, {"member": "CH3CH2OH", "note": "None up to 923 K in rev-vdW-DF2, r²SCAN+rVV10, optB88-vdW and RPBE. The cycles already deposit from 373 K in optB88-vdW (solid C), and only the favouring of that solid keeps this from counting. How much of it would form wasn't calculated. With no Hubbard U, rev-vdW-DF2 forms NiO from its elements with a static energy of -1.50 eV, 40% less in size than r²SCAN+rVV10's -2.51, so it may miss an oxide. The precursor's carbon has no sink in the model's main runs, so any that stays shuts the face, and limits the growth by assumption. A lack of deposition by the precursor alone, or a window's upper end, is therefore no sign that it's stable. Only bare C atoms and chains become graphite, so any other fragments can jam the face, and delay that by over 100 K. "}, {"member": "CH3OH", "note": "None up to 923 K in rev-vdW-DF2, r²SCAN+rVV10, optB88-vdW and RPBE. The cycles already deposit from 373 K in optB88-vdW (solid C), and only the favouring of that solid keeps this from counting. How much of it would form wasn't calculated. With no Hubbard U, rev-vdW-DF2 forms NiO from its elements with a static energy of -1.50 eV, 40% less in size than r²SCAN+rVV10's -2.51, so it may miss an oxide. The precursor's carbon has no sink in the model's main runs, so any that stays shuts the face, and limits the growth by assumption. A lack of deposition by the precursor alone, or a window's upper end, is therefore no sign that it's stable. Only bare C atoms and chains become graphite, so any other fragments can jam the face, and delay that by over 100 K. "}, {"member": "H2", "note": "None up to 923 K in RPBE. With shared crowding, 498 K. The cycles already deposit from 348 K in rev-vdW-DF2 (solid C), 423 K in r²SCAN+rVV10 (solid C) and 373 K in optB88-vdW (solid C), and only the favouring of that solid keeps this from counting. How much of it would form wasn't calculated. At 275 °C rev-vdW-DF2 favours solid C after Ni(dmap)2, by 1.07 eV an atom. The model keeps such atoms on top, for another dose to remove, so a real film may be less pure, or that solid. With no Hubbard U, rev-vdW-DF2 forms NiO from its elements with a static energy of -1.50 eV, 40% less in size than r²SCAN+rVV10's -2.51, so it may miss an oxide. The precursor's carbon has no sink in the model's main runs, so any that stays shuts the face, and limits the growth by assumption. A lack of deposition by the precursor alone, or a window's upper end, is therefore no sign that it's stable. Only bare C atoms and chains become graphite, so any other fragments can jam the face, and delay that by over 100 K.", "rev-vdW-DF2": 473.0, "r²SCAN+rVV10": 473.0, "optB88-vdW": 498.0}, {"member": "H2O", "note": "None up to 923 K in RPBE. With shared crowding, none. The cycles already deposit from 423 K in rev-vdW-DF2 (solid C), 473 K in r²SCAN+rVV10 (solid C) and 373 K in optB88-vdW (solid C), and only the favouring of that solid keeps this from counting. How much of it would form wasn't calculated. At 275 °C rev-vdW-DF2 favours solid C after Ni(dmap)2, by 1.14 eV an atom. The model keeps such atoms on top, for another dose to remove, so a real film may be less pure, or that solid. With no Hubbard U, rev-vdW-DF2 forms NiO from its elements with a static energy of -1.50 eV, 40% less in size than r²SCAN+rVV10's -2.51, so it may miss an oxide. The precursor's carbon has no sink in the model's main runs, so any that stays shuts the face, and limits the growth by assumption. A lack of deposition by the precursor alone, or a window's upper end, is therefore no sign that it's stable. Only bare C atoms and chains become graphite, so any other fragments can jam the face, and delay that by over 100 K. At 200 to 225 °C in r²SCAN+rVV10 the cycles don't settle, but swing, and their mean is given. Such swings need the model's uniform layer, and may not be real.", "rev-vdW-DF2": 523.0, "r²SCAN+rVV10": 548.0, "optB88-vdW": 523.0}, {"member": "H2O2", "note": "None up to 923 K in optB88-vdW and RPBE. With shared crowding, none. The cycles already deposit from 473 K in r²SCAN+rVV10 (solid C) and 573 K in optB88-vdW (solid C), and only the favouring of that solid keeps this from counting. How much of it would form wasn't calculated. At 250 °C rev-vdW-DF2 favours solid C after Ni(dmap)2, by 0.86 eV an atom. The model keeps such atoms on top, for another dose to remove, so a real film may be less pure, or that solid. With no Hubbard U, rev-vdW-DF2 forms NiO from its elements with a static energy of -1.50 eV, 40% less in size than r²SCAN+rVV10's -2.51, so it may miss an oxide. The precursor's carbon has no sink in the model's main runs, so any that stays shuts the face, and limits the growth by assumption. A lack of deposition by the precursor alone, or a window's upper end, is therefore no sign that it's stable. Only bare C atoms and chains become graphite, so any other fragments can jam the face, and delay that by over 100 K.", "rev-vdW-DF2": 523.0, "r²SCAN+rVV10": 548.0}, {"member": "HCHO", "note": "None up to 923 K in rev-vdW-DF2, r²SCAN+rVV10, optB88-vdW and RPBE. The cycles already deposit from 473 K in rev-vdW-DF2 (solid C), 498 K in r²SCAN+rVV10 (solid C) and 423 K in optB88-vdW (solid C), and only the favouring of that solid keeps this from counting. How much of it would form wasn't calculated. With no Hubbard U, rev-vdW-DF2 forms NiO from its elements with a static energy of -1.50 eV, 40% less in size than r²SCAN+rVV10's -2.51, so it may miss an oxide. The precursor's carbon has no sink in the model's main runs, so any that stays shuts the face, and limits the growth by assumption. A lack of deposition by the precursor alone, or a window's upper end, is therefore no sign that it's stable. Only bare C atoms and chains become graphite, so any other fragments can jam the face, and delay that by over 100 K."}, {"member": "HCOOH", "note": "None up to 923 K in RPBE. With shared crowding, none. The cycles already deposit from 548 K in rev-vdW-DF2 (solid C), 473 K in r²SCAN+rVV10 (solid C) and 548 K in optB88-vdW (solid C), and only the favouring of that solid keeps this from counting. How much of it would form wasn't calculated. At 325 °C rev-vdW-DF2 favours solid C after Ni(dmap)2, by 0.97 eV an atom. The model keeps such atoms on top, for another dose to remove, so a real film may be less pure, or that solid. With no Hubbard U, rev-vdW-DF2 forms NiO from its elements with a static energy of -1.50 eV, 40% less in size than r²SCAN+rVV10's -2.51, so it may miss an oxide. The precursor's carbon has no sink in the model's main runs, so any that stays shuts the face, and limits the growth by assumption. A lack of deposition by the precursor alone, or a window's upper end, is therefore no sign that it's stable. Only bare C atoms and chains become graphite, so any other fragments can jam the face, and delay that by over 100 K.", "rev-vdW-DF2": 598.0, "r²SCAN+rVV10": 723.0, "optB88-vdW": 573.0}, {"member": "HI and then H2", "note": "None up to 923 K in RPBE. With shared crowding, 448 K. The cycles already deposit from 348 K in rev-vdW-DF2 (solid C), 423 K in r²SCAN+rVV10 (solid C) and 373 K in optB88-vdW (solid C), and only the favouring of that solid keeps this from counting. How much of it would form wasn't calculated. At 275 °C rev-vdW-DF2 favours solid C after Ni(dmap)2, by 1.07 eV an atom; and C after HI, by 0.67 eV an atom. The model keeps such atoms on top, for another dose to remove, so a real film may be less pure, or that solid. With no Hubbard U, rev-vdW-DF2 forms NiO from its elements with a static energy of -1.50 eV, 40% less in size than r²SCAN+rVV10's -2.51, so it may miss an oxide. The precursor's carbon has no sink in the model's main runs, so any that stays shuts the face, and limits the growth by assumption. A lack of deposition by the precursor alone, or a window's upper end, is therefore no sign that it's stable. Only bare C atoms and chains become graphite, so any other fragments can jam the face, and delay that by over 100 K. Growth counts as self-limited at 525 °C in rev-vdW-DF2, though it's unlimited at a lower temperature. Only thresholds tell the two apart, so it may still rise in step with the dose. Up to 400 °C the film is etched as NiI2 in only some functionals (400 °C in r²SCAN+rVV10; 175 to 400 °C in RPBE), so that may be their error. At 175 °C that gas's vapour pressure is about 1e-7 Pa in rev-vdW-DF2, 1e-11 Pa in r²SCAN+rVV10, 1e-8 Pa in optB88-vdW and 1e8 Pa in RPBE.", "rev-vdW-DF2": 473.0, "r²SCAN+rVV10": 473.0, "optB88-vdW": 473.0}, {"member": "N2H4", "note": "None up to 923 K in RPBE. With shared crowding, none. The cycles already deposit from 398 K in rev-vdW-DF2 (solid C), 448 K in r²SCAN+rVV10 (solid C) and 398 K in optB88-vdW (solid C), and only the favouring of that solid keeps this from counting. How much of it would form wasn't calculated. At 325 °C rev-vdW-DF2 favours solid C after Ni(dmap)2, by 0.93 eV an atom; and Ni3N (which is unstable to its elements at 300 °C, and so stands for an impure film) after N2H4, by 0.11 eV an atom. The model keeps such atoms on top, for another dose to remove, so a real film may be less pure, or that solid. With no Hubbard U, rev-vdW-DF2 forms NiO from its elements with a static energy of -1.50 eV, 40% less in size than r²SCAN+rVV10's -2.51, so it may miss an oxide. The precursor's carbon has no sink in the model's main runs, so any that stays shuts the face, and limits the growth by assumption. A lack of deposition by the precursor alone, or a window's upper end, is therefore no sign that it's stable. Only bare C atoms and chains become graphite, so any other fragments can jam the face, and delay that by over 100 K. Growth counts as self-limited at 300 to 325 °C in rev-vdW-DF2, but may not be saturated, since at up to 100 K less the deposit rises steeply with a longer dose. Near or below the simulated amounts of N*, DFT's layers rebuild the face or react, so their saturation is unsure, and a real face may go on reacting.", "rev-vdW-DF2": 573.0, "r²SCAN+rVV10": 523.0, "optB88-vdW": 573.0}, {"member": "N2O", "note": "None up to 923 K in rev-vdW-DF2, optB88-vdW and RPBE. The cycles already deposit from 473 K in rev-vdW-DF2 (solid C), 473 K in r²SCAN+rVV10 (solid C) and 473 K in optB88-vdW (solid C), and only the favouring of that solid keeps this from counting. How much of it would form wasn't calculated. With no Hubbard U, rev-vdW-DF2 forms NiO from its elements with a static energy of -1.50 eV, 40% less in size than r²SCAN+rVV10's -2.51, so it may miss an oxide. The precursor's carbon has no sink in the model's main runs, so any that stays shuts the face, and limits the growth by assumption. A lack of deposition by the precursor alone, or a window's upper end, is therefore no sign that it's stable. Only bare C atoms and chains become graphite, so any other fragments can jam the face, and delay that by over 100 K.", "r²SCAN+rVV10": 523.0}, {"member": "NH3", "note": "None up to 923 K in RPBE. With shared crowding, none. The cycles already deposit from 398 K in rev-vdW-DF2 (solid C), 448 K in r²SCAN+rVV10 (solid C) and 373 K in optB88-vdW (solid C), and only the favouring of that solid keeps this from counting. How much of it would form wasn't calculated. At 325 °C rev-vdW-DF2 favours solid C after Ni(dmap)2, by 0.93 eV an atom; and Ni3N (which is unstable to its elements at 300 °C, and so stands for an impure film) after NH3, by 0.06 eV an atom. The model keeps such atoms on top, for another dose to remove, so a real film may be less pure, or that solid. With no Hubbard U, rev-vdW-DF2 forms NiO from its elements with a static energy of -1.50 eV, 40% less in size than r²SCAN+rVV10's -2.51, so it may miss an oxide. The precursor's carbon has no sink in the model's main runs, so any that stays shuts the face, and limits the growth by assumption. A lack of deposition by the precursor alone, or a window's upper end, is therefore no sign that it's stable. Only bare C atoms and chains become graphite, so any other fragments can jam the face, and delay that by over 100 K. Growth counts as self-limited at 300 to 325 °C in rev-vdW-DF2, but may not be saturated, since at up to 100 K less the deposit rises steeply with a longer dose. Near or below the simulated amounts of N*, DFT's layers rebuild the face or react, so their saturation is unsure, and a real face may go on reacting.", "rev-vdW-DF2": 573.0, "r²SCAN+rVV10": 523.0, "optB88-vdW": 573.0}, {"member": "NH3 and then H2", "note": "None up to 923 K in RPBE. The cycles already deposit from 398 K in rev-vdW-DF2 (solid C), 423 K in r²SCAN+rVV10 (solid C) and 373 K in optB88-vdW (solid C), and only the favouring of that solid keeps this from counting. How much of it would form wasn't calculated. At 275 °C rev-vdW-DF2 favours solid C after Ni(dmap)2, by 1.06 eV an atom; and Ni3N (which is unstable to its elements at 300 °C, and so stands for an impure film) after NH3, by 0.07 eV an atom. The model keeps such atoms on top, for another dose to remove, so a real film may be less pure, or that solid. With no Hubbard U, rev-vdW-DF2 forms NiO from its elements with a static energy of -1.50 eV, 40% less in size than r²SCAN+rVV10's -2.51, so it may miss an oxide. The precursor's carbon has no sink in the model's main runs, so any that stays shuts the face, and limits the growth by assumption. A lack of deposition by the precursor alone, or a window's upper end, is therefore no sign that it's stable. Only bare C atoms and chains become graphite, so any other fragments can jam the face, and delay that by over 100 K.", "rev-vdW-DF2": 498.0, "r²SCAN+rVV10": 473.0, "optB88-vdW": 473.0}, {"member": "O2", "note": "None up to 923 K in optB88-vdW and RPBE. With shared crowding, none. The cycles already deposit from 473 K in r²SCAN+rVV10 (solid NiO) and 573 K in optB88-vdW (solid C), and only the favouring of that solid keeps this from counting. How much of it would form wasn't calculated. At 250 °C rev-vdW-DF2 favours solid C after Ni(dmap)2, by 0.85 eV an atom; and NiO after O2, by 0.43 eV an atom. The model keeps such atoms on top, for another dose to remove, so a real film may be less pure, or that solid. With O2 or O3 alone, all 12 checked published processes of Co, Cu, Ni and W gave oxides, which can't grow in these cycles, so the growth of metallic Ni is probably false. With no Hubbard U, rev-vdW-DF2 forms NiO from its elements with a static energy of -1.50 eV, 40% less in size than r²SCAN+rVV10's -2.51, so it may miss an oxide. The precursor's carbon has no sink in the model's main runs, so any that stays shuts the face, and limits the growth by assumption. A lack of deposition by the precursor alone, or a window's upper end, is therefore no sign that it's stable. Only bare C atoms and chains become graphite, so any other fragments can jam the face, and delay that by over 100 K. NiO leaves as fast as its vapour pressure in the model allows at 550 to 650 °C in RPBE. That rate is an upper bound, and the pressure can be several powers of ten off, so any etching, onset or end of growth there is unsure. Near or below the simulated amounts of O*, DFT's layers rebuild the face or react, so their saturation is unsure, and a real face may go on reacting.", "rev-vdW-DF2": 523.0, "r²SCAN+rVV10": 498.0}, {"member": "O2 and then CH3OH", "note": "None up to 923 K in RPBE. With shared crowding, none. At 225 °C rev-vdW-DF2 favours solid C after Ni(dmap)2, by 0.87 eV an atom; and NiO after O2, by 0.45 eV an atom; and C after CH3OH, by 0.61 eV an atom. The model keeps such atoms on top, for another dose to remove, so a real film may be less pure, or that solid. With no Hubbard U, rev-vdW-DF2 forms NiO from its elements with a static energy of -1.50 eV, 40% less in size than r²SCAN+rVV10's -2.51, so it may miss an oxide. The precursor's carbon has no sink in the model's main runs, so any that stays shuts the face, and limits the growth by assumption. A lack of deposition by the precursor alone, or a window's upper end, is therefore no sign that it's stable. Only bare C atoms and chains become graphite, so any other fragments can jam the face, and delay that by over 100 K. NiO leaves as fast as its vapour pressure in the model allows at 550 to 650 °C in RPBE. That rate is an upper bound, and the pressure can be several powers of ten off, so any etching, onset or end of growth there is unsure. Growth counts as self-limited at 375 to 475 °C in rev-vdW-DF2, though it's unlimited at a lower temperature. Only thresholds tell the two apart, so it may still rise in step with the dose. Growth counts as self-limited at 225 °C in rev-vdW-DF2, but may not be saturated, since at up to 100 K less the deposit rises steeply with a longer dose. Near or below the simulated amounts of O*, DFT's layers rebuild the face or react, so their saturation is unsure, and a real face may go on reacting.", "rev-vdW-DF2": 448.0, "r²SCAN+rVV10": 448.0, "optB88-vdW": 448.0}, {"member": "O2 and then H2", "note": "None up to 923 K in RPBE. With shared crowding, 473 K. The cycles already deposit from 373 K in r²SCAN+rVV10 (solid C) and 373 K in optB88-vdW (solid C), and only the favouring of that solid keeps this from counting. How much of it would form wasn't calculated. At 225 °C rev-vdW-DF2 favours solid C after Ni(dmap)2, by 0.92 eV an atom; and NiO after O2, by 0.45 eV an atom. The model keeps such atoms on top, for another dose to remove, so a real film may be less pure, or that solid. With no Hubbard U, rev-vdW-DF2 forms NiO from its elements with a static energy of -1.50 eV, 40% less in size than r²SCAN+rVV10's -2.51, so it may miss an oxide. The precursor's carbon has no sink in the model's main runs, so any that stays shuts the face, and limits the growth by assumption. A lack of deposition by the precursor alone, or a window's upper end, is therefore no sign that it's stable. Only bare C atoms and chains become graphite, so any other fragments can jam the face, and delay that by over 100 K. NiO leaves as fast as its vapour pressure in the model allows at 550 to 650 °C in RPBE. That rate is an upper bound, and the pressure can be several powers of ten off, so any etching, onset or end of growth there is unsure.", "rev-vdW-DF2": 373.0, "r²SCAN+rVV10": 398.0, "optB88-vdW": 398.0}, {"member": "O2 and then NH3", "note": "None up to 923 K in optB88-vdW and RPBE. With shared crowding, none. The cycles already deposit from 473 K in r²SCAN+rVV10 (solid NiO) and 573 K in optB88-vdW (solid C), and only the favouring of that solid keeps this from counting. How much of it would form wasn't calculated. At 250 °C rev-vdW-DF2 favours solid C after Ni(dmap)2, by 0.86 eV an atom; and NiO after O2, by 0.43 eV an atom; and NiO after NH3, by 0.16 eV an atom. The model keeps such atoms on top, for another dose to remove, so a real film may be less pure, or that solid. With no Hubbard U, rev-vdW-DF2 forms NiO from its elements with a static energy of -1.50 eV, 40% less in size than r²SCAN+rVV10's -2.51, so it may miss an oxide. The precursor's carbon has no sink in the model's main runs, so any that stays shuts the face, and limits the growth by assumption. A lack of deposition by the precursor alone, or a window's upper end, is therefore no sign that it's stable. Only bare C atoms and chains become graphite, so any other fragments can jam the face, and delay that by over 100 K. NiO leaves as fast as its vapour pressure in the model allows at 550 to 650 °C in RPBE. That rate is an upper bound, and the pressure can be several powers of ten off, so any etching, onset or end of growth there is unsure. Near or below the simulated amounts of O*, DFT's layers rebuild the face or react, so their saturation is unsure, and a real face may go on reacting.", "rev-vdW-DF2": 523.0, "r²SCAN+rVV10": 498.0}, {"member": "O3", "note": "None up to 923 K in optB88-vdW and RPBE. With shared crowding, none. The cycles already deposit from 473 K in r²SCAN+rVV10 (solid NiO) and 573 K in optB88-vdW (solid C), and only the favouring of that solid keeps this from counting. How much of it would form wasn't calculated. At 250 °C rev-vdW-DF2 favours solid C after Ni(dmap)2, by 0.85 eV an atom; and NiO after O3, by 0.48 eV an atom. The model keeps such atoms on top, for another dose to remove, so a real film may be less pure, or that solid. With O2 or O3 alone, all 12 checked published processes of Co, Cu, Ni and W gave oxides, which can't grow in these cycles, so the growth of metallic Ni is probably false. With no Hubbard U, rev-vdW-DF2 forms NiO from its elements with a static energy of -1.50 eV, 40% less in size than r²SCAN+rVV10's -2.51, so it may miss an oxide. The precursor's carbon has no sink in the model's main runs, so any that stays shuts the face, and limits the growth by assumption. A lack of deposition by the precursor alone, or a window's upper end, is therefore no sign that it's stable. Only bare C atoms and chains become graphite, so any other fragments can jam the face, and delay that by over 100 K. NiO leaves as fast as its vapour pressure in the model allows at 550 to 650 °C in RPBE. That rate is an upper bound, and the pressure can be several powers of ten off, so any etching, onset or end of growth there is unsure. Near or below the simulated amounts of O*, DFT's layers rebuild the face or react, so their saturation is unsure, and a real face may go on reacting.", "rev-vdW-DF2": 523.0, "r²SCAN+rVV10": 498.0}, {"member": "O3 and then H2", "note": "None up to 923 K in RPBE. With shared crowding, 473 K. The cycles already deposit from 373 K in r²SCAN+rVV10 (solid C) and 373 K in optB88-vdW (solid C), and only the favouring of that solid keeps this from counting. How much of it would form wasn't calculated. At 225 °C rev-vdW-DF2 favours solid C after Ni(dmap)2, by 0.92 eV an atom; and NiO after O3, by 0.49 eV an atom. The model keeps such atoms on top, for another dose to remove, so a real film may be less pure, or that solid. With no Hubbard U, rev-vdW-DF2 forms NiO from its elements with a static energy of -1.50 eV, 40% less in size than r²SCAN+rVV10's -2.51, so it may miss an oxide. The precursor's carbon has no sink in the model's main runs, so any that stays shuts the face, and limits the growth by assumption. A lack of deposition by the precursor alone, or a window's upper end, is therefore no sign that it's stable. Only bare C atoms and chains become graphite, so any other fragments can jam the face, and delay that by over 100 K. NiO leaves as fast as its vapour pressure in the model allows at 550 to 650 °C in RPBE. That rate is an upper bound, and the pressure can be several powers of ten off, so any etching, onset or end of growth there is unsure.", "rev-vdW-DF2": 373.0, "r²SCAN+rVV10": 398.0, "optB88-vdW": 398.0}, {"member": "Si2H6", "note": "None up to 923 K in rev-vdW-DF2, r²SCAN+rVV10, optB88-vdW and RPBE. The cycles already deposit from 623 K in optB88-vdW (solid SiC), and only the favouring of that solid keeps this from counting. How much of it would form wasn't calculated. With no Hubbard U, rev-vdW-DF2 forms NiO from its elements with a static energy of -1.50 eV, 40% less in size than r²SCAN+rVV10's -2.51, so it may miss an oxide. The precursor's carbon has no sink in the model's main runs, so any that stays shuts the face, and limits the growth by assumption. A lack of deposition by the precursor alone, or a window's upper end, is therefore no sign that it's stable. Only bare C atoms and chains become graphite, so any other fragments can jam the face, and delay that by over 100 K."}, {"member": "SiH(CH3)3", "note": "None up to 923 K in rev-vdW-DF2, r²SCAN+rVV10, optB88-vdW and RPBE. The cycles already deposit from 623 K in optB88-vdW (solid C), and only the favouring of that solid keeps this from counting. How much of it would form wasn't calculated. With no Hubbard U, rev-vdW-DF2 forms NiO from its elements with a static energy of -1.50 eV, 40% less in size than r²SCAN+rVV10's -2.51, so it may miss an oxide. The precursor's carbon has no sink in the model's main runs, so any that stays shuts the face, and limits the growth by assumption. A lack of deposition by the precursor alone, or a window's upper end, is therefore no sign that it's stable. Only bare C atoms and chains become graphite, so any other fragments can jam the face, and delay that by over 100 K."}, {"member": "SiH4", "note": "None up to 923 K in rev-vdW-DF2, r²SCAN+rVV10, optB88-vdW and RPBE. The cycles already deposit from 623 K in optB88-vdW (solid Si), and only the favouring of that solid keeps this from counting. How much of it would form wasn't calculated. With no Hubbard U, rev-vdW-DF2 forms NiO from its elements with a static energy of -1.50 eV, 40% less in size than r²SCAN+rVV10's -2.51, so it may miss an oxide. The precursor's carbon has no sink in the model's main runs, so any that stays shuts the face, and limits the growth by assumption. A lack of deposition by the precursor alone, or a window's upper end, is therefore no sign that it's stable. Only bare C atoms and chains become graphite, so any other fragments can jam the face, and delay that by over 100 K."}, {"member": "Zn(C2H5)2", "note": "None up to 923 K in rev-vdW-DF2, r²SCAN+rVV10, optB88-vdW and RPBE. The cycles already deposit from 623 K in optB88-vdW (solid C), and only the favouring of that solid keeps this from counting. How much of it would form wasn't calculated. With no Hubbard U, rev-vdW-DF2 forms NiO from its elements with a static energy of -1.50 eV, 40% less in size than r²SCAN+rVV10's -2.51, so it may miss an oxide. The precursor's carbon has no sink in the model's main runs, so any that stays shuts the face, and limits the growth by assumption. A lack of deposition by the precursor alone, or a window's upper end, is therefore no sign that it's stable. Only bare C atoms and chains become graphite, so any other fragments can jam the face, and delay that by over 100 K. Zn leaves as fast as its vapour pressure in the model allows at 50 to 175 °C in rev-vdW-DF2; 200 to 650 °C in r²SCAN+rVV10; 50 to 100 °C in optB88-vdW. That rate is an upper bound, and the pressure can be several powers of ten off, so any etching, onset or end of growth there is unsure."}, {"member": "chd", "note": "None up to 923 K in rev-vdW-DF2, r²SCAN+rVV10, optB88-vdW and RPBE. The cycles already deposit from 398 K in rev-vdW-DF2 (solid C), 473 K in r²SCAN+rVV10 (solid C) and 373 K in optB88-vdW (solid C), and only the favouring of that solid keeps this from counting. How much of it would form wasn't calculated. With no Hubbard U, rev-vdW-DF2 forms NiO from its elements with a static energy of -1.50 eV, 40% less in size than r²SCAN+rVV10's -2.51, so it may miss an oxide. The precursor's carbon has no sink in the model's main runs, so any that stays shuts the face, and limits the growth by assumption. A lack of deposition by the precursor alone, or a window's upper end, is therefore no sign that it's stable. Only bare C atoms and chains become graphite, so any other fragments can jam the face, and delay that by over 100 K."}], "agreement": {"margin": 25.0, "all methods": {"on_each_member's_sign": {"agree": 15, "disagree": 0}, "on_each_pair's_order": {"agree": 55, "disagree": 0, "too_close_to_tell": 50}}, "rev-vdW-DF2 against r²SCAN+rVV10": {"on_each_member's_sign": {"agree": 15, "disagree": 0}, "on_each_pair's_order": {"agree": 57, "disagree": 0, "too_close_to_tell": 48}, "mean_difference": -1.67, "mean_absolute_difference_as_percent_of_the_mean_size": 5.7, "mean_absolute_difference_in_changes_between_members_as_percent_of_their_mean_size": 56.7}, "optB88-vdW against r²SCAN+rVV10": {"on_each_member's_sign": {"agree": 11, "disagree": 0}, "on_each_pair's_order": {"agree": 37, "disagree": 0, "too_close_to_tell": 18}, "mean_difference": -2.27, "mean_absolute_difference_as_percent_of_the_mean_size": 6.0, "mean_absolute_difference_in_changes_between_members_as_percent_of_their_mean_size": 55.9}}}, {"quantity": "the width of the film's window of self-limited growth up to 400 °C, in K (25 for each temperature in it)", "methods_and_checks": ["Our own mean-field simulations of thermal ALD on one face of the film, every 25 °C from 50 to 650 °C, with rate constants from plane-wave DFT: rev-vdW-DF2's structures and vibrations, and each functional's single points. Doses are 10 Pa of the precursor for 2 s and 100 Pa of each co-reactant for 10 s. optB88-vdW is close kin to rev-vdW-DF2, and RPBE has no dispersion, which can give a molecule a false barrier to landing. The model has only the film's own surface and buries free carbon only where a quantity says so, so it can miss the decomposition that ends a real window. It assumes that by-products never return, so that an uphill cycle can run, that a dose of Si or B limits itself, and that just one layer of a compound film can react in a cycle, and mixes freely. It also assumes that H and a co-reactant's own species don't crowd the precursor's, though in DFT's layers they do. Many windows rest on that, so a note gives rev-vdW-DF2's value with shared crowding where it differs. Each cycle has its own list of steps, whose choice can change a carbon-bearing precursor's growth hundreds of times, and decide whether there is any. A full layer can jam, since a step's products need their whole size in it, which can give a false lack of growth. Growth can be very sensitive to those sizes: making one residue 7% smaller cut one cycle's a hundredfold, and giving fragments that differ only in H their own sizes, in place of one, moved some onsets by over 200 K, in several functionals alike. Growth counts as the film's where it's near its composition, the precursor doesn't go on depositing with its residues, and no one foreign solid stays favoured, with over one atom a nm² of its foreign elements on the face, through all the doses (in unlimited growth, the precursor's) of the last cycle, or of most of the last ones where they swing. One usually is after some dose, so a real film may be impure. Growth doesn't count as self-limited where a longer dose of the precursor, or of a co-reactant with Al or Zn, was found to raise the deposit steeply, to several layers. All four functionals put every checked deposition from a halide, a carbonyl or RuO4 too far uphill, by about half of its enthalpy's mean size, so a lack of growth, or etching, may be false even where they agree. This model missed our pass mark against published processes (70% of each outcome right, and temperatures within 50 K, better than guessing their median and 75% in order). So did an earlier version, whose cases guided its changes. It ran at its own doses, on flat faces, and is fitted to no case, but wasn't built blind to any. Growth counted, self-limited or not, at any temperature that the paper tried, unless one foreign solid stayed favoured. The figures are rev-vdW-DF2's. Its new cases are too few for a pass. Of 6 processes that grew the metal, it grew it in 3, but all of those are just old cases with one more dose. In 6 that grew an oxide or a nitride, it grew no metal, but nothing else either. For 7 precursors, its temperatures of decomposition were a mean 219 K from the published ones (42% of the absolute temperature; +162 K with its sign), or 120 K (23%; +40 K) if their carbon can become graphite, against 85 K for guessing their median. Many of the published ones are only upper bounds, and one is disputed. On the old cases, which are no test of the changes, it grew the metal in 19 of the 24 that did (RPBE in 4, and rev-vdW-DF2 in 2 if every adsorbate crowds every other), and wrongly in 3 of the 11 that didn't. It was off by 78 K (16%; +58 K) in 18 lowest reported temperatures of growth, against 47 K for guessing, and by 267 K (50%; +255 K) in 8 of decomposition, or 126 K (24%; +37 K) with graphite, against 86 K. Temperatures outside 50 to 650 °C count as those ends, and without graphite 9 of the 15 precursors didn't decompose below 650 °C. Most of the processes that grew the metal burn the ligands of Ru, Rh or Ir, and none confirms the model's growth from a chloride, or of a silicide or an aluminide. The model also missed our pass mark on published processes for Co, Cu, Ni, Pt, W and four nitrides, with no silicide or aluminide among them. They were listed beforehand, but the model was then changed after runs on closely related cycles, and a few weren't calculated. In rev-vdW-DF2 it grew the metal in 13 of 15 that did (7 if every adsorbate crowds every other, and 4 in RPBE), though two of those were only a Cu precursor's own decomposition. The count stayed at 13 until more of nitrogen's steps were added, which made it 14, but that came after these results had been seen, so the gain is no test. It grew the metal in just 2 of 12 more that had been set aside as poorer tests. It grew a conducting nitride in 2 of 10 that did, and only from 450 °C. Of 28 that gave an oxide, another nitride or nothing, it wrongly grew the conductor in 11 (4 with that crowding), and nothing in 14. With O₂ or O₃ as the only co-reactant, all 12 processes of Co, Cu, Ni and W really gave oxides, but it gave the metal in 7. It was off by a mean 122 K (23% of the absolute temperature; +89 K with its sign) in 11 lowest reported temperatures of growth, most of all on the nitrides, against 79 K for guessing their median. In 11 temperatures of decomposition, many only bounds and none on Cu or Ni, it was off by 264 K (51%; +264 K), or 135 K (26%; +84 K) with graphite, against 66 K. Those figures count as 650 °C the 2 that didn't grow below that, and the 7 that didn't decompose (1 with graphite)."], "members": [{"member": "(CH3)2NNH2", "note": "With no Hubbard U, rev-vdW-DF2 forms NiO from its elements with a static energy of -1.50 eV, 40% less in size than r²SCAN+rVV10's -2.51, so it may miss an oxide. The precursor's carbon has no sink in the model's main runs, so any that stays shuts the face, and limits the growth by assumption. A lack of deposition by the precursor alone, or a window's upper end, is therefore no sign that it's stable. Only bare C atoms and chains become graphite, so any other fragments can jam the face, and delay that by over 100 K. Growth counts as self-limited at 325 to 350 °C in optB88-vdW, though it's unlimited at a lower temperature. Only thresholds tell the two apart, so it may still rise in step with the dose.", "rev-vdW-DF2": 0.0, "r²SCAN+rVV10": 0.0, "optB88-vdW": 0.0, "RPBE": 0.0}, {"member": "(CH3)3CNH2", "note": "With no Hubbard U, rev-vdW-DF2 forms NiO from its elements with a static energy of -1.50 eV, 40% less in size than r²SCAN+rVV10's -2.51, so it may miss an oxide. The precursor's carbon has no sink in the model's main runs, so any that stays shuts the face, and limits the growth by assumption. A lack of deposition by the precursor alone, or a window's upper end, is therefore no sign that it's stable. Only bare C atoms and chains become graphite, so any other fragments can jam the face, and delay that by over 100 K.", "rev-vdW-DF2": 0.0, "r²SCAN+rVV10": 0.0, "optB88-vdW": 0.0, "RPBE": 0.0}, {"member": "Al(CH3)3", "note": "With no Hubbard U, rev-vdW-DF2 forms NiO from its elements with a static energy of -1.50 eV, 40% less in size than r²SCAN+rVV10's -2.51, so it may miss an oxide. The precursor's carbon has no sink in the model's main runs, so any that stays shuts the face, and limits the growth by assumption. A lack of deposition by the precursor alone, or a window's upper end, is therefore no sign that it's stable. Only bare C atoms and chains become graphite, so any other fragments can jam the face, and delay that by over 100 K.", "rev-vdW-DF2": 0.0, "r²SCAN+rVV10": 0.0, "optB88-vdW": 0.0, "RPBE": 0.0}, {"member": "AlH3(N(CH3)3)", "note": "With no Hubbard U, rev-vdW-DF2 forms NiO from its elements with a static energy of -1.50 eV, 40% less in size than r²SCAN+rVV10's -2.51, so it may miss an oxide. The precursor's carbon has no sink in the model's main runs, so any that stays shuts the face, and limits the growth by assumption. A lack of deposition by the precursor alone, or a window's upper end, is therefore no sign that it's stable. Only bare C atoms and chains become graphite, so any other fragments can jam the face, and delay that by over 100 K.", "rev-vdW-DF2": 0.0, "r²SCAN+rVV10": 0.0, "optB88-vdW": 0.0, "RPBE": 0.0}, {"member": "B2H6", "note": "With no Hubbard U, rev-vdW-DF2 forms NiO from its elements with a static energy of -1.50 eV, 40% less in size than r²SCAN+rVV10's -2.51, so it may miss an oxide. The precursor's carbon has no sink in the model's main runs, so any that stays shuts the face, and limits the growth by assumption. A lack of deposition by the precursor alone, or a window's upper end, is therefore no sign that it's stable. Only bare C atoms and chains become graphite, so any other fragments can jam the face, and delay that by over 100 K. Near or below the simulated amounts of B*, DFT's layers rebuild the face or react, so their saturation is unsure, and a real face may go on reacting.", "rev-vdW-DF2": 0.0, "r²SCAN+rVV10": 0.0, "optB88-vdW": 0.0, "RPBE": 0.0}, {"member": "CH3CH(CH3)OH", "note": "With no Hubbard U, rev-vdW-DF2 forms NiO from its elements with a static energy of -1.50 eV, 40% less in size than r²SCAN+rVV10's -2.51, so it may miss an oxide. The precursor's carbon has no sink in the model's main runs, so any that stays shuts the face, and limits the growth by assumption. A lack of deposition by the precursor alone, or a window's upper end, is therefore no sign that it's stable. Only bare C atoms and chains become graphite, so any other fragments can jam the face, and delay that by over 100 K. ", "rev-vdW-DF2": 0.0, "r²SCAN+rVV10": 0.0, "optB88-vdW": 0.0, "RPBE": 0.0}, {"member": "CH3CH2I and then H2", "note": "With shared crowding, 25 K. At 275 °C rev-vdW-DF2 favours solid C after Ni(dmap)2, by 1.07 eV an atom; and C after CH3CH2I, by 1.00 eV an atom. The model keeps such atoms on top, for another dose to remove, so a real film may be less pure, or that solid. With no Hubbard U, rev-vdW-DF2 forms NiO from its elements with a static energy of -1.50 eV, 40% less in size than r²SCAN+rVV10's -2.51, so it may miss an oxide. The precursor's carbon has no sink in the model's main runs, so any that stays shuts the face, and limits the growth by assumption. A lack of deposition by the precursor alone, or a window's upper end, is therefore no sign that it's stable. Only bare C atoms and chains become graphite, so any other fragments can jam the face, and delay that by over 100 K. At 100 °C in optB88-vdW, where no growth is given, Ni starts to deposit within 200 more cycles, though perhaps not as the pure film. A functional was run so long at one temperature at most, so growth may start late at others too.", "r²SCAN+rVV10": 225.0, "RPBE": 0.0}, {"member": "CH3CH2OH", "note": "With no Hubbard U, rev-vdW-DF2 forms NiO from its elements with a static energy of -1.50 eV, 40% less in size than r²SCAN+rVV10's -2.51, so it may miss an oxide. The precursor's carbon has no sink in the model's main runs, so any that stays shuts the face, and limits the growth by assumption. A lack of deposition by the precursor alone, or a window's upper end, is therefore no sign that it's stable. Only bare C atoms and chains become graphite, so any other fragments can jam the face, and delay that by over 100 K. ", "rev-vdW-DF2": 0.0, "r²SCAN+rVV10": 0.0, "optB88-vdW": 0.0, "RPBE": 0.0}, {"member": "CH3OH", "note": "With no Hubbard U, rev-vdW-DF2 forms NiO from its elements with a static energy of -1.50 eV, 40% less in size than r²SCAN+rVV10's -2.51, so it may miss an oxide. The precursor's carbon has no sink in the model's main runs, so any that stays shuts the face, and limits the growth by assumption. A lack of deposition by the precursor alone, or a window's upper end, is therefore no sign that it's stable. Only bare C atoms and chains become graphite, so any other fragments can jam the face, and delay that by over 100 K. ", "rev-vdW-DF2": 0.0, "r²SCAN+rVV10": 0.0, "optB88-vdW": 0.0, "RPBE": 0.0}, {"member": "H2", "note": "With shared crowding, 50 K. At 275 °C rev-vdW-DF2 favours solid C after Ni(dmap)2, by 1.07 eV an atom. The model keeps such atoms on top, for another dose to remove, so a real film may be less pure, or that solid. With no Hubbard U, rev-vdW-DF2 forms NiO from its elements with a static energy of -1.50 eV, 40% less in size than r²SCAN+rVV10's -2.51, so it may miss an oxide. The precursor's carbon has no sink in the model's main runs, so any that stays shuts the face, and limits the growth by assumption. A lack of deposition by the precursor alone, or a window's upper end, is therefore no sign that it's stable. Only bare C atoms and chains become graphite, so any other fragments can jam the face, and delay that by over 100 K.", "r²SCAN+rVV10": 225.0, "RPBE": 0.0}, {"member": "H2O", "note": "With shared crowding, 0 K. At 275 °C rev-vdW-DF2 favours solid C after Ni(dmap)2, by 1.14 eV an atom. The model keeps such atoms on top, for another dose to remove, so a real film may be less pure, or that solid. With no Hubbard U, rev-vdW-DF2 forms NiO from its elements with a static energy of -1.50 eV, 40% less in size than r²SCAN+rVV10's -2.51, so it may miss an oxide. The precursor's carbon has no sink in the model's main runs, so any that stays shuts the face, and limits the growth by assumption. A lack of deposition by the precursor alone, or a window's upper end, is therefore no sign that it's stable. Only bare C atoms and chains become graphite, so any other fragments can jam the face, and delay that by over 100 K. At 200 to 225 °C in r²SCAN+rVV10 the cycles don't settle, but swing, and their mean is given. Such swings need the model's uniform layer, and may not be real.", "rev-vdW-DF2": 75.0, "optB88-vdW": 25.0, "RPBE": 0.0}, {"member": "H2O2", "note": "With no Hubbard U, rev-vdW-DF2 forms NiO from its elements with a static energy of -1.50 eV, 40% less in size than r²SCAN+rVV10's -2.51, so it may miss an oxide. The precursor's carbon has no sink in the model's main runs, so any that stays shuts the face, and limits the growth by assumption. A lack of deposition by the precursor alone, or a window's upper end, is therefore no sign that it's stable. Only bare C atoms and chains become graphite, so any other fragments can jam the face, and delay that by over 100 K.", "rev-vdW-DF2": 0.0, "optB88-vdW": 0.0, "RPBE": 0.0}, {"member": "HCHO", "note": "With no Hubbard U, rev-vdW-DF2 forms NiO from its elements with a static energy of -1.50 eV, 40% less in size than r²SCAN+rVV10's -2.51, so it may miss an oxide. The precursor's carbon has no sink in the model's main runs, so any that stays shuts the face, and limits the growth by assumption. A lack of deposition by the precursor alone, or a window's upper end, is therefore no sign that it's stable. Only bare C atoms and chains become graphite, so any other fragments can jam the face, and delay that by over 100 K.", "rev-vdW-DF2": 0.0, "r²SCAN+rVV10": 0.0, "optB88-vdW": 0.0, "RPBE": 0.0}, {"member": "HCOOH", "note": "With shared crowding, 0 K. At 325 °C rev-vdW-DF2 favours solid C after Ni(dmap)2, by 0.97 eV an atom. The model keeps such atoms on top, for another dose to remove, so a real film may be less pure, or that solid. With no Hubbard U, rev-vdW-DF2 forms NiO from its elements with a static energy of -1.50 eV, 40% less in size than r²SCAN+rVV10's -2.51, so it may miss an oxide. The precursor's carbon has no sink in the model's main runs, so any that stays shuts the face, and limits the growth by assumption. A lack of deposition by the precursor alone, or a window's upper end, is therefore no sign that it's stable. Only bare C atoms and chains become graphite, so any other fragments can jam the face, and delay that by over 100 K.", "rev-vdW-DF2": 25.0, "r²SCAN+rVV10": 0.0, "optB88-vdW": 25.0, "RPBE": 0.0}, {"member": "HI and then H2", "note": "With shared crowding, 25 K. At 275 °C rev-vdW-DF2 favours solid C after Ni(dmap)2, by 1.07 eV an atom; and C after HI, by 0.67 eV an atom. The model keeps such atoms on top, for another dose to remove, so a real film may be less pure, or that solid. With no Hubbard U, rev-vdW-DF2 forms NiO from its elements with a static energy of -1.50 eV, 40% less in size than r²SCAN+rVV10's -2.51, so it may miss an oxide. The precursor's carbon has no sink in the model's main runs, so any that stays shuts the face, and limits the growth by assumption. A lack of deposition by the precursor alone, or a window's upper end, is therefore no sign that it's stable. Only bare C atoms and chains become graphite, so any other fragments can jam the face, and delay that by over 100 K. Growth counts as self-limited at 525 °C in rev-vdW-DF2, though it's unlimited at a lower temperature. Only thresholds tell the two apart, so it may still rise in step with the dose. Up to 400 °C the film is etched as NiI2 in only some functionals (400 °C in r²SCAN+rVV10; 175 to 400 °C in RPBE), so that may be their error. At 175 °C that gas's vapour pressure is about 1e-7 Pa in rev-vdW-DF2, 1e-11 Pa in r²SCAN+rVV10, 1e-8 Pa in optB88-vdW and 1e8 Pa in RPBE.", "r²SCAN+rVV10": 200.0, "RPBE": 0.0}, {"member": "N2H4", "note": "With shared crowding, 0 K. At 325 °C rev-vdW-DF2 favours solid C after Ni(dmap)2, by 0.93 eV an atom; and Ni3N (which is unstable to its elements at 300 °C, and so stands for an impure film) after N2H4, by 0.11 eV an atom. The model keeps such atoms on top, for another dose to remove, so a real film may be less pure, or that solid. With no Hubbard U, rev-vdW-DF2 forms NiO from its elements with a static energy of -1.50 eV, 40% less in size than r²SCAN+rVV10's -2.51, so it may miss an oxide. The precursor's carbon has no sink in the model's main runs, so any that stays shuts the face, and limits the growth by assumption. A lack of deposition by the precursor alone, or a window's upper end, is therefore no sign that it's stable. Only bare C atoms and chains become graphite, so any other fragments can jam the face, and delay that by over 100 K. Growth counts as self-limited at 300 to 325 °C in rev-vdW-DF2, but may not be saturated, since at up to 100 K less the deposit rises steeply with a longer dose. Near or below the simulated amounts of N*, DFT's layers rebuild the face or react, so their saturation is unsure, and a real face may go on reacting.", "rev-vdW-DF2": 50.0, "r²SCAN+rVV10": 175.0, "optB88-vdW": 0.0, "RPBE": 0.0}, {"member": "N2O", "note": "With no Hubbard U, rev-vdW-DF2 forms NiO from its elements with a static energy of -1.50 eV, 40% less in size than r²SCAN+rVV10's -2.51, so it may miss an oxide. The precursor's carbon has no sink in the model's main runs, so any that stays shuts the face, and limits the growth by assumption. A lack of deposition by the precursor alone, or a window's upper end, is therefore no sign that it's stable. Only bare C atoms and chains become graphite, so any other fragments can jam the face, and delay that by over 100 K.", "rev-vdW-DF2": 0.0, "r²SCAN+rVV10": 175.0, "optB88-vdW": 0.0, "RPBE": 0.0}, {"member": "NH3", "note": "With shared crowding, 0 K. At 325 °C rev-vdW-DF2 favours solid C after Ni(dmap)2, by 0.93 eV an atom; and Ni3N (which is unstable to its elements at 300 °C, and so stands for an impure film) after NH3, by 0.06 eV an atom. The model keeps such atoms on top, for another dose to remove, so a real film may be less pure, or that solid. With no Hubbard U, rev-vdW-DF2 forms NiO from its elements with a static energy of -1.50 eV, 40% less in size than r²SCAN+rVV10's -2.51, so it may miss an oxide. The precursor's carbon has no sink in the model's main runs, so any that stays shuts the face, and limits the growth by assumption. A lack of deposition by the precursor alone, or a window's upper end, is therefore no sign that it's stable. Only bare C atoms and chains become graphite, so any other fragments can jam the face, and delay that by over 100 K. Growth counts as self-limited at 300 to 325 °C in rev-vdW-DF2, but may not be saturated, since at up to 100 K less the deposit rises steeply with a longer dose. Near or below the simulated amounts of N*, DFT's layers rebuild the face or react, so their saturation is unsure, and a real face may go on reacting.", "rev-vdW-DF2": 50.0, "r²SCAN+rVV10": 175.0, "optB88-vdW": 0.0, "RPBE": 0.0}, {"member": "NH3 and then H2", "note": "With shared crowding, 50 K. At 275 °C rev-vdW-DF2 favours solid C after Ni(dmap)2, by 1.06 eV an atom; and Ni3N (which is unstable to its elements at 300 °C, and so stands for an impure film) after NH3, by 0.07 eV an atom. The model keeps such atoms on top, for another dose to remove, so a real film may be less pure, or that solid. With no Hubbard U, rev-vdW-DF2 forms NiO from its elements with a static energy of -1.50 eV, 40% less in size than r²SCAN+rVV10's -2.51, so it may miss an oxide. The precursor's carbon has no sink in the model's main runs, so any that stays shuts the face, and limits the growth by assumption. A lack of deposition by the precursor alone, or a window's upper end, is therefore no sign that it's stable. Only bare C atoms and chains become graphite, so any other fragments can jam the face, and delay that by over 100 K.", "r²SCAN+rVV10": 225.0, "RPBE": 0.0}, {"member": "O2", "note": "With O2 or O3 alone, all 12 checked published processes of Co, Cu, Ni and W gave oxides, which can't grow in these cycles, so the growth of metallic Ni is probably false. With no Hubbard U, rev-vdW-DF2 forms NiO from its elements with a static energy of -1.50 eV, 40% less in size than r²SCAN+rVV10's -2.51, so it may miss an oxide. The precursor's carbon has no sink in the model's main runs, so any that stays shuts the face, and limits the growth by assumption. A lack of deposition by the precursor alone, or a window's upper end, is therefore no sign that it's stable. Only bare C atoms and chains become graphite, so any other fragments can jam the face, and delay that by over 100 K. NiO leaves as fast as its vapour pressure in the model allows at 550 to 650 °C in RPBE. That rate is an upper bound, and the pressure can be several powers of ten off, so any etching, onset or end of growth there is unsure. Near or below the simulated amounts of O*, DFT's layers rebuild the face or react, so their saturation is unsure, and a real face may go on reacting.", "rev-vdW-DF2": 0.0, "r²SCAN+rVV10": 200.0, "optB88-vdW": 0.0, "RPBE": 0.0}, {"member": "O2 and then CH3OH", "note": "With shared crowding, 0 K. At 225 °C rev-vdW-DF2 favours solid C after Ni(dmap)2, by 0.87 eV an atom; and NiO after O2, by 0.45 eV an atom; and C after CH3OH, by 0.61 eV an atom. The model keeps such atoms on top, for another dose to remove, so a real film may be less pure, or that solid. With no Hubbard U, rev-vdW-DF2 forms NiO from its elements with a static energy of -1.50 eV, 40% less in size than r²SCAN+rVV10's -2.51, so it may miss an oxide. The precursor's carbon has no sink in the model's main runs, so any that stays shuts the face, and limits the growth by assumption. A lack of deposition by the precursor alone, or a window's upper end, is therefore no sign that it's stable. Only bare C atoms and chains become graphite, so any other fragments can jam the face, and delay that by over 100 K. NiO leaves as fast as its vapour pressure in the model allows at 550 to 650 °C in RPBE. That rate is an upper bound, and the pressure can be several powers of ten off, so any etching, onset or end of growth there is unsure. Growth counts as self-limited at 375 to 475 °C in rev-vdW-DF2, though it's unlimited at a lower temperature. Only thresholds tell the two apart, so it may still rise in step with the dose. Growth counts as self-limited at 225 °C in rev-vdW-DF2, but may not be saturated, since at up to 100 K less the deposit rises steeply with a longer dose. Near or below the simulated amounts of O*, DFT's layers rebuild the face or react, so their saturation is unsure, and a real face may go on reacting.", "rev-vdW-DF2": 100.0, "r²SCAN+rVV10": 250.0, "optB88-vdW": 50.0, "RPBE": 0.0}, {"member": "O2 and then H2", "note": "With shared crowding, 75 K. At 225 °C rev-vdW-DF2 favours solid C after Ni(dmap)2, by 0.92 eV an atom; and NiO after O2, by 0.45 eV an atom. The model keeps such atoms on top, for another dose to remove, so a real film may be less pure, or that solid. With no Hubbard U, rev-vdW-DF2 forms NiO from its elements with a static energy of -1.50 eV, 40% less in size than r²SCAN+rVV10's -2.51, so it may miss an oxide. The precursor's carbon has no sink in the model's main runs, so any that stays shuts the face, and limits the growth by assumption. A lack of deposition by the precursor alone, or a window's upper end, is therefore no sign that it's stable. Only bare C atoms and chains become graphite, so any other fragments can jam the face, and delay that by over 100 K. NiO leaves as fast as its vapour pressure in the model allows at 550 to 650 °C in RPBE. That rate is an upper bound, and the pressure can be several powers of ten off, so any etching, onset or end of growth there is unsure.", "rev-vdW-DF2": 250.0, "r²SCAN+rVV10": 300.0, "optB88-vdW": 75.0, "RPBE": 0.0}, {"member": "O2 and then NH3", "note": "With no Hubbard U, rev-vdW-DF2 forms NiO from its elements with a static energy of -1.50 eV, 40% less in size than r²SCAN+rVV10's -2.51, so it may miss an oxide. The precursor's carbon has no sink in the model's main runs, so any that stays shuts the face, and limits the growth by assumption. A lack of deposition by the precursor alone, or a window's upper end, is therefore no sign that it's stable. Only bare C atoms and chains become graphite, so any other fragments can jam the face, and delay that by over 100 K. NiO leaves as fast as its vapour pressure in the model allows at 550 to 650 °C in RPBE. That rate is an upper bound, and the pressure can be several powers of ten off, so any etching, onset or end of growth there is unsure. Near or below the simulated amounts of O*, DFT's layers rebuild the face or react, so their saturation is unsure, and a real face may go on reacting.", "rev-vdW-DF2": 0.0, "r²SCAN+rVV10": 200.0, "optB88-vdW": 0.0, "RPBE": 0.0}, {"member": "O3", "note": "With O2 or O3 alone, all 12 checked published processes of Co, Cu, Ni and W gave oxides, which can't grow in these cycles, so the growth of metallic Ni is probably false. With no Hubbard U, rev-vdW-DF2 forms NiO from its elements with a static energy of -1.50 eV, 40% less in size than r²SCAN+rVV10's -2.51, so it may miss an oxide. The precursor's carbon has no sink in the model's main runs, so any that stays shuts the face, and limits the growth by assumption. A lack of deposition by the precursor alone, or a window's upper end, is therefore no sign that it's stable. Only bare C atoms and chains become graphite, so any other fragments can jam the face, and delay that by over 100 K. NiO leaves as fast as its vapour pressure in the model allows at 550 to 650 °C in RPBE. That rate is an upper bound, and the pressure can be several powers of ten off, so any etching, onset or end of growth there is unsure. Near or below the simulated amounts of O*, DFT's layers rebuild the face or react, so their saturation is unsure, and a real face may go on reacting.", "rev-vdW-DF2": 0.0, "r²SCAN+rVV10": 200.0, "optB88-vdW": 0.0, "RPBE": 0.0}, {"member": "O3 and then H2", "note": "With shared crowding, 75 K. At 225 °C rev-vdW-DF2 favours solid C after Ni(dmap)2, by 0.92 eV an atom; and NiO after O3, by 0.49 eV an atom. The model keeps such atoms on top, for another dose to remove, so a real film may be less pure, or that solid. With no Hubbard U, rev-vdW-DF2 forms NiO from its elements with a static energy of -1.50 eV, 40% less in size than r²SCAN+rVV10's -2.51, so it may miss an oxide. The precursor's carbon has no sink in the model's main runs, so any that stays shuts the face, and limits the growth by assumption. A lack of deposition by the precursor alone, or a window's upper end, is therefore no sign that it's stable. Only bare C atoms and chains become graphite, so any other fragments can jam the face, and delay that by over 100 K. NiO leaves as fast as its vapour pressure in the model allows at 550 to 650 °C in RPBE. That rate is an upper bound, and the pressure can be several powers of ten off, so any etching, onset or end of growth there is unsure.", "rev-vdW-DF2": 250.0, "r²SCAN+rVV10": 300.0, "optB88-vdW": 75.0, "RPBE": 0.0}, {"member": "Si2H6", "note": "With no Hubbard U, rev-vdW-DF2 forms NiO from its elements with a static energy of -1.50 eV, 40% less in size than r²SCAN+rVV10's -2.51, so it may miss an oxide. The precursor's carbon has no sink in the model's main runs, so any that stays shuts the face, and limits the growth by assumption. A lack of deposition by the precursor alone, or a window's upper end, is therefore no sign that it's stable. Only bare C atoms and chains become graphite, so any other fragments can jam the face, and delay that by over 100 K.", "rev-vdW-DF2": 0.0, "r²SCAN+rVV10": 0.0, "optB88-vdW": 0.0, "RPBE": 0.0}, {"member": "SiH(CH3)3", "note": "With no Hubbard U, rev-vdW-DF2 forms NiO from its elements with a static energy of -1.50 eV, 40% less in size than r²SCAN+rVV10's -2.51, so it may miss an oxide. The precursor's carbon has no sink in the model's main runs, so any that stays shuts the face, and limits the growth by assumption. A lack of deposition by the precursor alone, or a window's upper end, is therefore no sign that it's stable. Only bare C atoms and chains become graphite, so any other fragments can jam the face, and delay that by over 100 K.", "rev-vdW-DF2": 0.0, "r²SCAN+rVV10": 0.0, "optB88-vdW": 0.0, "RPBE": 0.0}, {"member": "SiH4", "note": "With no Hubbard U, rev-vdW-DF2 forms NiO from its elements with a static energy of -1.50 eV, 40% less in size than r²SCAN+rVV10's -2.51, so it may miss an oxide. The precursor's carbon has no sink in the model's main runs, so any that stays shuts the face, and limits the growth by assumption. A lack of deposition by the precursor alone, or a window's upper end, is therefore no sign that it's stable. Only bare C atoms and chains become graphite, so any other fragments can jam the face, and delay that by over 100 K.", "rev-vdW-DF2": 0.0, "r²SCAN+rVV10": 0.0, "optB88-vdW": 0.0, "RPBE": 0.0}, {"member": "Zn(C2H5)2", "note": "With no Hubbard U, rev-vdW-DF2 forms NiO from its elements with a static energy of -1.50 eV, 40% less in size than r²SCAN+rVV10's -2.51, so it may miss an oxide. The precursor's carbon has no sink in the model's main runs, so any that stays shuts the face, and limits the growth by assumption. A lack of deposition by the precursor alone, or a window's upper end, is therefore no sign that it's stable. Only bare C atoms and chains become graphite, so any other fragments can jam the face, and delay that by over 100 K. Zn leaves as fast as its vapour pressure in the model allows at 50 to 175 °C in rev-vdW-DF2; 200 to 650 °C in r²SCAN+rVV10; 50 to 100 °C in optB88-vdW. That rate is an upper bound, and the pressure can be several powers of ten off, so any etching, onset or end of growth there is unsure.", "rev-vdW-DF2": 0.0, "r²SCAN+rVV10": 0.0, "optB88-vdW": 0.0, "RPBE": 0.0}, {"member": "chd", "note": "With no Hubbard U, rev-vdW-DF2 forms NiO from its elements with a static energy of -1.50 eV, 40% less in size than r²SCAN+rVV10's -2.51, so it may miss an oxide. The precursor's carbon has no sink in the model's main runs, so any that stays shuts the face, and limits the growth by assumption. A lack of deposition by the precursor alone, or a window's upper end, is therefore no sign that it's stable. Only bare C atoms and chains become graphite, so any other fragments can jam the face, and delay that by over 100 K.", "rev-vdW-DF2": 0.0, "r²SCAN+rVV10": 0.0, "optB88-vdW": 0.0, "RPBE": 0.0}]}]}